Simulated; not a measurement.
{"formula": "La3(SeO3)4F", "space_group": "P6_3mc", "property": "Bader charges", "method": {"name": "r²SCAN, with Bader's analysis of the density", "program": "our DFT code", "known_error": "In our tests on over 100 crystals, our DFT code's and VASP's mean charges of an element differed by 0.01 e in the median, and by about 0.3 e at most, in perchlorates, where our DFT code's match a calculation with all the electrons."}, "notes": ["A Bader charge is not an oxidation state: in a salt it's usually smaller, and in an alloy it also counts how the atoms share the space.", "Our own script averages the atoms' charges, and gives any maximum of the density on a bond between two like atoms of a non-metal or metalloid to those atoms.", "The remaining notes are on the crystal's structure and ground state.", "The gap in r²SCAN is typically 20 to 30% too narrow, by our tests."], "structure": {"cell": {"a": 10.752, "c": 7.313}, "sites": [["La", "6c", 0.4638, 0.5362, 0], ["Se", "2b", "1/3", "2/3", 0.4265], ["Se", "6c", 0.1567, 0.8433, 0.7675], ["O", "6c", 0.1818, 0.8182, 0.9912], ["O", "6c", 0.4157, 0.5843, 0.3222], ["O", "12d", 0.0841, 0.414, 0.6974], ["F", "2b", "1/3", "2/3", 0.9572]], "relaxed_in": "r²SCAN", "starting_structure": "a guess, made by putting other elements into another crystal's structure, and relaxing or resizing it with learned potentials"}, "values": {"mean_charges_e": {"La": 2.31, "Se": 2.07, "O": -1.2, "F": -0.81}, "mean_basin_volumes_Å3": {"La": 17.6, "Se": 18.3, "O": 15.8, "F": 13.6}}, "ground_state": {"method": "r²SCAN", "program": "our DFT code", "energy_above_hull_meV_per_atom": 0, "magnetic_order": "none"}, "notes_on_the_results": {"notes": ["The basins leave out 10% of the cell, where the density is under 0.001 electrons per bohr³."]}, "run_times": {"this_property": ["Our DFT code, r²SCAN single point with Bader charges (40 atoms, 80 k-points): 32 s on 16 vCPUs (AMD EPYC)."]}}